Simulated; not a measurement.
{"property": "local vibrational modes of a defect", "host": "monoclinic HfO₂", "formula": "HfO2", "defect": "S on a site of O paired with Sr on a site of Hf", "symbol": "S_O–Sr_Hf", "charge": "+2", "space_group_of_the_host": "P2_1/c", "series": ["Local modes of S on a site of O paired with another defect, in monoclinic HfO₂", "Local modes of S_O–Sr_Hf in monoclinic HfO₂, by charge", "Local modes of S_O–Sr_Hf(+2) across hosts"], "method": "Every value is calculated by DFT, and not measured, in the plane-wave PAW program VASP 6.6.1, and is in the meta-GGA r²SCAN unless it's under another method's name. The cell has 96 sites, on the lattice of r²SCAN in our DFT code, with one mean-value k-point, a cutoff of 500 eV and the PAW files Hf_sv_GW, O_GW_new, S_GW and Sr_sv_GW. Its charge has a uniform background, and its forces no correction for that. Each run began with a rough one in PBEsol, from neutral atoms, whose mismatch in charge can set off a BRMIX warning there. The form and spin that it starts from were the lowest at this charge in HSE06, in a search of many sites, shapes and spins in our DFT code, on an earlier build, in which this charge is stable for some Fermi levels. That leaves out states whose carrier spreads into the host's bands. Such a search misses a lower form in about 4% of cases. r²SCAN relaxed that start, and moved the light atom (S#1) by ±0.02 Å along three axes. The other force constants began as the perfect supercell's in r²SCAN, with guessed springs for new bonds. Those that a local mode needs were then calculated, by further moves along it, until at least 95% of it lay along calculated moves. That analysis is by our own code. To compare methods, the screened hybrid HSE06 and the GGAs PBEsol and RPBE were each set to relax the defect in that cell, and to move one light atom there along its stiffest axis. All keep that one lattice. Each method's own would change its values. There is no dispersion term, spin–orbit coupling, temperature or zero-point expansion of the lattice.", "lab_check": "For modes of heavier atoms, r²SCAN passed a check against 45 measured lines in semiconductors, with none in an oxide. It found no mode for one. Its harmonic values of the rest were 2.0% off on average and 9% at worst, and its changes between defects in one host were 8% off, with the right sign in 269 of the 270 that were over 3%. HSE06 was about 2% off, and PBEsol and RPBE 3 to 4% too low. Over both H and heavier atoms, 45 isotope shifts were 4.6% off. Most of the measured lines were read in abstracts, reviews and tables, and no mode in a gap of the host's bands was among them.", "known_error": "In 95 defects in oxides, nitrides and other crystals with wide gaps, a cell of about twice this size changed local modes by 0.5% on average and 2.6% at most, but for one that relaxed otherwise. A 2×2×2 k-mesh changed those of about 120 defects by 0.2% on average and 3% at most. Harder PAW files at 950 eV changed 115 defects' modes by 0.5% on average and 7% at most. Moving every atom changed three defects' by at most 0.2%. A mode near a band's edge can count as local in one cell and not in another, and one can be missed if it's weakly localised, above all in a gap, or if it lies mostly on a displaced neighbour. Under 1,000 cm⁻¹ HSE06's values, which come from its forces, are now and then rough. ", "definitions": "A local mode here lies outside the perfect crystal's phonon bands (over 1% above their top, or in a gap and 2.5% clear of them), and has at least 30% of its kinetic energy on the light atoms and their neighbours. The defect's other atoms may have modes of their own, which are given apart, and only where they were calculated and lie over 2% above the bands. The point group is that of the atoms within about 3 Å of the defect, to 0.05 Å. Modes that it makes degenerate are given as one, at their mean, since the cell's shape and its k-points can split them, and can lower the point group too. Wavenumbers are harmonic unless they're called anharmonic, and are for each element's commonest isotope. Whether a mode shows in infrared absorption or Raman scattering isn't calculated. A light atom's force constants and own wavenumbers are with every other atom held, along its three principal axes, and aren't lines of a spectrum. Its quartiles are those of the wavenumbers among which its kinetic energy along that axis is shared once all atoms move. Inside the host's bands these are rough, since they rest mostly on the perfect crystal's force constants, and are no sharp lines. A small v is a vacancy.", "structure_in_r²SCAN": {"shape": "One S lies between the sites, with 2 O at 1.65 Å, 4 Hf at 2.46 to 3.26 Å and 1 Sr at 3.01 Å. One Sr lies 0.60 Å from a 7-fold site of Hf, with 8 O at 2.22 to 3.12 Å and 1 S at 3.01 Å. A 3-fold site of O is empty, 3.33 Å from the S and 1.61 Å from the Sr. Those two atoms are 3.01 Å apart.", "point_group": "C1", "atoms_Å": {"S#1": "0.000 0.000 0.000", "O#2": "-0.192 -1.408 0.840", "O#3": "0.050 -0.529 -1.567", "Hf#4": "1.922 0.504 -1.455", "Hf#5": "-1.819 0.103 1.713", "Sr#6": "-0.912 -2.623 -1.157", "Hf#7": "1.276 2.643 1.168", "Hf#8": "1.474 -2.558 1.380"}, "largest_force_left_eV/Å": 0.008}, "electrons_in_r²SCAN": {"net_spin_μB": 0, "least_gap_within_one_spin_at_the_k_point_eV": 3.73, "energies_of_other_net_spins_above_it_unrelaxed_eV": {"2 μB": 3.87}}, "top_of_the_host's_phonon_bands_in_r²SCAN": "820 cm⁻¹, from the force constants of a perfect cell of 144 sites. Those lack the long-range field of the longest longitudinal optical waves, which may lie higher, or in a gap. Without that field a gap among the optical bands can also close, and a mode in it then isn't listed.", "local_modes": "In r²SCAN none was found about S#1, whose motion is shared among the host's own modes, or only weakly localised.", "light_atoms_in_r²SCAN": [{"atom": "S#1", "neighbours_Å": {"O#2": 1.651, "O#3": 1.655, "Hf#4": 2.463, "Hf#5": 2.5, "Sr#6": 3.008, "Hf#7": 3.159, "Hf#8": 3.259}, "principal_axes": [{"axis": "-0.73 0.04 0.68", "force_constant_eV/Å²": 35.7, "own_wavenumber_cm⁻¹": 551, "quartiles_cm⁻¹": [450, 570, 630]}, {"axis": "0.12 -0.97 0.19", "force_constant_eV/Å²": 24.8, "own_wavenumber_cm⁻¹": 459, "quartiles_cm⁻¹": [260, 350, 590]}, {"axis": "0.67 0.22 0.71", "force_constant_eV/Å²": 19.3, "own_wavenumber_cm⁻¹": 405, "quartiles_cm⁻¹": [240, 310, 450]}]}], "own_wavenumber_of_S#1_along_its_stiffest_axis": {"by_method_cm⁻¹": {"r²SCAN": 551, "HSE06": 566, "PBEsol": 532, "RPBE": 533}, "methods'_range_as_%_of_their_mean": 6.3}, "bonds_by_method_Å": {"mean from S#1 to O#2 and O#3": {"r²SCAN": 1.653, "HSE06": 1.63, "PBEsol": 1.679, "RPBE": 1.68}}, "host_crystal": {"primitive_cell_Å": ["5.1136 0.0000 -0.0068", "0.0000 5.1816 0.0000", "-0.8647 0.0000 5.2237"], "supercell_matrices": {"96 sites": [[0, 0, -2], [2, 0, 1], [-1, -2, 0]]}}, "run_times": ["r²SCAN relaxation, force constants and local modes, in VASP, in the small cell (96 atoms): 4,620 s on 16 vCPUs (AMD EPYC).", "HSE06 relaxation and displacements, in VASP, in the small cell (96 atoms): 7,811 s on 32 vCPUs (AMD EPYC).", "PBEsol relaxation and displacements, in VASP, in the small cell (96 atoms): 1,409 s on 16 vCPUs (Intel Xeon).", "RPBE relaxation and displacements, in VASP, in the small cell (96 atoms): 2,526 s on 16 vCPUs (AMD EPYC).", "r²SCAN single point at another spin, in VASP, in the small cell (96 atoms): 212 s on 32 vCPUs (Intel Xeon)."]}